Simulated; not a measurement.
{"property": "local vibrational modes of a defect", "host": "monoclinic ZrO₂", "formula": "ZrO2", "defect": "Cl on a site of O paired with an interstitial H", "symbol": "Cl_O–H_i", "charge": "+2", "space_group_of_the_host": "P2_1/c", "series": ["Local modes of an interstitial H paired with another defect, in monoclinic ZrO₂", "Local modes of Cl_O–H_i in monoclinic ZrO₂, by charge", "Local modes of Cl_O–H_i(+2) across hosts"], "method": "Every value is calculated by DFT, and not measured, in the plane-wave PAW program VASP 6.6.1, and is in the meta-GGA r²SCAN unless it's under another method's name. The cell has 72 sites, on the lattice of r²SCAN in our DFT code, with one mean-value k-point, a cutoff of 500 eV and the PAW files Cl_GW, H_GW, O_GW_new and Zr_sv_GW. Its charge has a uniform background, and its forces no correction for that. Each run began with a rough one in PBEsol, from neutral atoms, whose mismatch in charge can set off a BRMIX warning there. The form and spin that it starts from were the lowest at this charge in HSE06, in a search of many sites, shapes and spins in our DFT code, on an earlier build, in which this charge is stable for some Fermi levels. That leaves out states whose carrier spreads into the host's bands. Such a search misses a lower form in about 4% of cases. r²SCAN relaxed that start, and moved the light atom (H#1) by ±0.02 Å along three axes. The other force constants began as the perfect supercell's in r²SCAN, with guessed springs for new bonds. Those that a local mode needs were then calculated, by further moves along it, until at least 95% of it lay along calculated moves. That analysis is by our own code. To compare methods, the screened hybrid HSE06 and the GGAs PBEsol and RPBE were each set to relax the defect in that cell, and to move it there along the highest of those modes, up to three (only the highest of a degenerate set), allowing for a small change in their shape. All keep that one lattice. Each method's own would change its values. A stretch's anharmonic levels solve Schrödinger's equation on r²SCAN's curve along that mode alone. That leaves out its coupling to bends, rotation and the neighbours' own motion, which matters most for H between two atoms or in a strong hydrogen bond. There is no dispersion term, spin–orbit coupling, temperature or zero-point expansion of the lattice.", "lab_check": "For modes of H, r²SCAN passed a check against 43 measured lines, mostly stretches, in Si, Ge, III–V and II–VI compounds and oxides. Taking the anharmonic fundamental where one is given, it was 3.3% off on average and 12% at worst, and its changes between defects in one host were 15% off, with the right sign in all 61 that were over 3%. Ten of those stretches have only a harmonic value, which was 5% too high on average. With the same anharmonic shifts, HSE06 was about 4% off (mostly too high), PBEsol 6% (mostly too low) and RPBE 3%. Over both H and heavier atoms, 45 isotope shifts were 4.6% off. Most of the measured lines were read in abstracts, reviews and tables, and no mode in a gap of the host's bands was among them.", "known_error": "In 95 defects in oxides, nitrides and other crystals with wide gaps, a cell of about twice this size changed local modes by 0.5% on average and 2.6% at most, but for one that relaxed otherwise. A 2×2×2 k-mesh changed those of about 120 defects by 0.2% on average and 3% at most. Harder PAW files at 950 eV changed 115 defects' modes by 0.5% on average and 7% at most. Moving every atom changed three defects' by at most 0.2%. A mode near a band's edge can count as local in one cell and not in another, and one can be missed if it's weakly localised, above all in a gap, or if it lies mostly on a displaced neighbour. Under 1,000 cm⁻¹ HSE06's values, which come from its forces, are now and then rough. ", "definitions": "A local mode here lies outside the perfect crystal's phonon bands (over 1% above their top, or in a gap and 2.5% clear of them), and has at least 30% of its kinetic energy on the light atoms and their neighbours. The defect's other atoms may have modes of their own, which are given apart, and only where they were calculated and lie over 2% above the bands. The point group is that of the atoms within about 3 Å of the defect, to 0.05 Å. Modes that it makes degenerate are given as one, at their mean, since the cell's shape and its k-points can split them, and can lower the point group too. Wavenumbers are harmonic unless they're called anharmonic, and are for each element's commonest isotope. Whether a mode shows in infrared absorption or Raman scattering isn't calculated. A light atom's force constants and own wavenumbers are with every other atom held, along its three principal axes, and aren't lines of a spectrum. Its quartiles are those of the wavenumbers among which its kinetic energy along that axis is shared once all atoms move. Inside the host's bands these are rough, since they rest mostly on the perfect crystal's force constants, and are no sharp lines. A small v is a vacancy.", "notes": ["In its shape's description a list of an atom's neighbours stops at twelve, so more can lie within its range of lengths."], "structure_in_r²SCAN": {"shape": "One H lies between the sites, with 1 O at 0.97 Å. One Cl lies 0.81 Å from a 3-fold site of O, with 4 Zr at 2.44 to 3.04 Å and 8 O at 2.64 to 2.98 Å. Those two atoms are 3.53 Å apart.", "point_group": "C1", "atoms_Å": {"H#1": "0.000 0.000 0.000", "O#2": "-0.350 0.821 0.391", "Zr#3": "-2.436 0.003 0.309", "Cl#4": "-1.349 3.257 0.252", "O#5": "-1.171 -1.540 -0.317"}, "largest_force_left_eV/Å": 0.009}, "electrons_in_r²SCAN": {"net_spin_μB": 0, "least_gap_within_one_spin_at_the_k_point_eV": 4.32, "energies_of_other_net_spins_above_it_unrelaxed_eV": {"2 μB": 4.35}}, "top_of_the_host's_phonon_bands_in_r²SCAN": "806 cm⁻¹, from the force constants of a perfect cell of 144 sites. Those lack the long-range field of the longest longitudinal optical waves, which may lie higher, or in a gap. Without that field a gap among the optical bands can also close, and a mode in it then isn't listed.", "local_modes": [{"r²SCAN_wavenumber_cm⁻¹": 3565, "degeneracy": 1, "lies": "342% above the host's phonon bands", "motion": "It mainly stretches O#2–H#1.", "shares_of_its_kinetic_energy": {"H#1": 0.94, "O#2": 0.06}, "moves_for_a_longest_of_1": {"H#1": "0.38 -0.83 -0.40", "O#2": "-0.02 0.05 0.02"}, "changes_of_bonds_with_those_moves": {"H#1–O#2": 1.06, "H#1–Zr#3": 0.43}, "isotopes_in_r²SCAN": [{"change": "D in place of H at H#1", "wavenumber_cm⁻¹": 2592, "shift_cm⁻¹": -973.7, "ratio_of_H's_to_D's": 1.376}, {"change": "¹⁸O in place of ¹⁶O at O#2", "wavenumber_cm⁻¹": 3554, "shift_cm⁻¹": -11.0}], "anharmonic_in_r²SCAN": {"fundamental_cm⁻¹": 3380, "change_from_the_harmonic_%": -5.2, "first_overtone_cm⁻¹": 6563, "fundamental_with_D_cm⁻¹": 2495, "ratio_of_H's_to_D's": 1.355, "change_in_O#2–H#1_in_Å_and_energy_in_eV": ["-0.254 2.906", "-0.127 0.495", "0.000 0.000", "0.127 0.267", "0.254 0.810", "0.381 1.398", "0.508 1.934"]}, "by_method_cm⁻¹": {"r²SCAN": 3565, "HSE06": 3620, "PBEsol": 3341, "RPBE": 3491, "r²SCAN with harder PAW files at 950 eV": 3602}, "methods'_range_as_%_of_their_mean": 7.9}, {"r²SCAN_wavenumber_cm⁻¹": 894, "degeneracy": 1, "lies": "11% above the host's phonon bands", "motion": "H#1 moves across its bond to O#2: a bend, or wag.", "shares_of_its_kinetic_energy": {"H#1": 0.86, "O#2": 0.07}, "moves_for_a_longest_of_1": {"H#1": "0.78 0.51 -0.36", "O#2": "-0.05 -0.05 0.02"}, "changes_of_bonds_with_those_moves": {"H#1–Zr#3": 0.82}, "isotopes_in_r²SCAN": [{"change": "D in place of H at H#1", "no_value": "It then mixes with other modes, or no longer counts as local."}, {"change": "¹⁸O in place of ¹⁶O at O#2", "wavenumber_cm⁻¹": 891, "shift_cm⁻¹": -3.2}], "by_method_cm⁻¹": {"r²SCAN": 894, "HSE06": 918, "PBEsol": 869, "RPBE": 868, "r²SCAN with harder PAW files at 950 eV": 923}, "methods'_range_as_%_of_their_mean": 5.6}], "light_atoms_in_r²SCAN": [{"atom": "H#1", "neighbours_Å": {"O#2": 0.974, "Zr#3": 2.455}, "angle_between_them_°": 66, "nearest_N_O_or_F_that_it_faces": "O#5, at 1.96 Å from it and 2.60 Å from O#2, with an angle of 121° at the H", "principal_axes": [{"axis": "-0.38 0.83 0.40", "force_constant_eV/Å²": 44.5, "own_wavenumber_cm⁻¹": 3466, "quartiles_cm⁻¹": [3570, 3570, 3570]}, {"axis": "0.76 0.53 -0.37", "force_constant_eV/Å²": 2.71, "own_wavenumber_cm⁻¹": 855, "quartiles_cm⁻¹": [890, 890, 890]}, {"axis": "0.52 -0.17 0.84", "force_constant_eV/Å²": 1.95, "own_wavenumber_cm⁻¹": 725, "quartiles_cm⁻¹": [720, 760, 780]}], "harmonic_zero_point_energy_saved_by_D_meV": 89}], "bonds_by_method_Å": {"H#1–O#2": {"r²SCAN": 0.974, "HSE06": 0.971, "PBEsol": 0.993, "RPBE": 0.98, "r²SCAN with harder PAW files at 950 eV": 0.973}, "H#1···O#5": {"r²SCAN": 1.96, "HSE06": 1.939, "PBEsol": 1.903, "RPBE": 1.985, "r²SCAN with harder PAW files at 950 eV": 1.963}}, "host_crystal": {"primitive_cell_Å": ["5.1534 0.0000 -0.0098", "0.0000 5.2249 0.0000", "-0.8617 0.0000 5.2606"], "supercell_matrices": {"72 sites": [[-1, 1, 1], [-1, -1, 1], [1, 0, 2]]}}, "run_times": ["r²SCAN relaxation, force constants and local modes, in VASP, in the small cell (73 atoms): 2,327 s on 16 vCPUs (AMD EPYC).", "HSE06 relaxation and displacements, in VASP, in the small cell (73 atoms): 3,705 s on 32 vCPUs (AMD EPYC).", "PBEsol relaxation and displacements, in VASP, in the small cell (73 atoms): 711 s on 16 vCPUs (AMD EPYC).", "RPBE relaxation and displacements, in VASP, in the small cell (73 atoms): 721 s on 16 vCPUs (AMD EPYC).", "r²SCAN relaxation and displacements, in VASP, in the small cell, with harder PAW files at 950 eV (73 atoms): 3,749 s on 16 vCPUs (AMD EPYC).", "r²SCAN single point at another spin, in VASP, in the small cell (73 atoms): 422 s on 16 vCPUs (AMD EPYC)."]}